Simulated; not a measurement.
{"property": "binding of a point defect to a dislocation", "host": "W", "host_structure": "bcc", "dislocation": "1/2⟨111⟩ edge dislocation", "burgers_vector": "1/2⟨111⟩, 2.73 Å long", "line": "⟨112⟩", "glide_plane": "{110}", "defect": "interstitial O", "series": ["Interstitials at the 1/2⟨111⟩ edge dislocation in W, by defect", "Interstitial O at the dislocations of W, by dislocation", "Interstitial O at the 1/2⟨111⟩ edge dislocation in bcc elements, by host"], "definition": "The defect's energy in the perfect crystal less that at its best place found at the core, each over the same cell without it, so that a positive value means attraction. The defect is defined by the atoms added and removed, and may take any shape.", "cell": "A periodic cell of 609 atoms, 7.7 Å long along the line, has two straight dislocations of opposite sign. Each lies 24 Å from the nearest other, and the cell was strained to cancel its mean normal stresses across the line, which leaves shear stresses of up to 0.2 GPa. One dislocation takes the defect.", "method": "Plane-wave PAW DFT in our DFT code, at 0 K, with no vibrations or spin–orbit coupling. Every run has a cutoff of 330 eV (the middle of its fade, and below the program's default for many elements), with our DFT code's larger frozen core for W, and Gaussian smearing of 0.25 eV. PBEsol relaxed the structures, at its own lattice. The values in r²SCAN and RPBE are single points on those, scaled to each one's own volume. Each supercell's energy follows our DFT code's search for lower electronic states, magnetic ones included. The reference is a perfect supercell of 216 atoms with the same length along the line. Forces are under 0.02 eV/Å, with the atoms over 11 Å across the line from the defect held, on a 1×1×2 k-mesh that is shifted by a quarter step. Half-shifted meshes of 2×2×8 and 3×3×8 in the two cells, run from the same moments with no new search, change PBEsol's binding by +0.09 eV, which is added to each method's value. They also decide between places within 0.08 eV.", "search": "At the core the learned potential PET-MAD made 88 relaxations, from unlike hollows and other places and from random leaps. DFT relaxed 4 structures: the lowest of those. The perfect crystal was searched likewise, with 3 in DFT.", "known_errors": "This kind of calculation narrowly missed its check against measurements. r²SCAN gave 9 of 13 bindings within a factor of 1.5 (median error 18%), while H in Al, N in Fe, O in Ta and Ag in Al were 36 to 70% too weak. Differences between like cases had 13 of 16 signs right, but a median error of 53%, where 50% was allowed. That covers only the hosts Al, Fe, Ni, Cu, Ag, Ta and W. In a test with embedded-atom potentials, this cell bound a vacancy 6% more strongly in W and 2% more strongly in Fe than a cell over twice as wide. In 5 DFT repeats, a line at least half as long again changed the binding by 0.015 eV (3%) on average. In 11 random cases, a search twice as wide and from another seed changed none by over 0.03 eV (3%). On nine bindings in Al, Cu, Mo and W, eight of them in smaller cells, r²SCAN in VASP differed by 0.012 eV (2%) on average, and by at most 0.035 eV (9%). On 27 in Al, Nb and Ta it differed by 0.029 eV (4%) on average, and most for Fe, whose moments differed too: by 0.12 eV (14%) in Ta, and by 0.23 eV in Nb, where our DFT code found no binding. In 58 tests of r²SCAN, PBEsol and RPBE on small cells, these settings gave forces within 0.5% of those at 600 eV with the default cores.", "binding_energy_eV": {"PBEsol": 2.8, "r²SCAN": 2.96, "RPBE": 2.74}, "agreement": "All find attraction. They span 0.22 eV, or 8% of their mean size.", "by_place": {"about": "PBEsol's binding at each unlike place that it relaxed, on the relaxations' mesh, plus the finer meshes' change of the best place's binding. So the other rows can be 0.1 eV off.", "columns": ["x from the core's middle (Å)", "y", "the clean site's volume (% over the crystal's)", "nearest atoms", "binding (eV)"], "rows": [[0.8, 1.8, 9.0, "4 W at 2.05–2.12 Å", 2.8], [-0.2, 2.0, 9.7, "4 W at 2.04–2.11 Å", 2.79]]}, "structures_in_PBEsol": {"about": "Of the main states. Atoms are given in Å from the guest, with z along the line, and at the core y normal to {110}. The crystal's nearest neighbours are 2.73 Å apart. An interstitial's clean site is the six nearest atoms of the clean cell. A Löwdin charge depends on its basis, and suits only a comparison of the two places.", "clean_core": {"atoms_unlike_the_crystal's_by_common_neighbour_analysis_in_7.73_ang_of_line": {"other": 12}}, "at_the_core": {"ang_from_the_core's_middle": 2.0, "side": "away from the extra half-plane (stretched)", "clean_site's_Voronoi_volume_percent_over_the_crystal's": 9.0, "nearest_atoms": "4 W at 2.05–2.12 Å", "host_atoms_that_moved_over_0.3_bonds": 0, "Lowdin_charge_e": -0.57, "moment_added_to_the_cell_muB": 0.0, "atoms": ["O 0.00 0.00 0.00", "W 0.99 -0.13 -1.79", "W 1.87 -0.08 0.94", "W -0.49 1.99 -0.43", "W -1.91 -0.20 0.89", "W 0.75 -2.50 -0.38", "W 0.57 2.07 2.19", "W -1.75 -2.54 -0.45", "W -2.83 -0.12 -1.76", "W 2.57 2.15 -0.41", "W -0.92 -2.49 2.15", "W -0.20 -0.11 3.47", "W 1.58 -2.41 2.21", "W -1.44 1.97 -2.97", "W -2.45 2.03 2.18", "W -0.11 -2.49 -2.96", "W 1.59 2.10 -2.99", "W 3.27 -2.28 -0.38", "W -3.47 2.10 -0.41"]}, "in_the_perfect_crystal": {"nearest_atoms": "4 W at 1.94–1.96 Å", "host_atoms_that_moved_over_0.3_bonds": 0, "Lowdin_charge_e": -0.47, "moment_added_to_the_cell_muB": 0.0, "atoms": ["O 0.00 0.00 0.00", "W 0.54 -1.26 1.37", "W -1.50 1.24 -0.07", "W 1.52 1.23 -0.01", "W -0.50 -1.24 -1.43", "W -0.45 1.12 2.58", "W -2.31 -1.14 1.27", "W 0.48 1.12 -2.65", "W 2.34 -1.14 -1.33", "W 0.47 3.35 1.26", "W 2.30 1.10 2.55", "W -3.19 -1.12 -1.32", "W -0.43 3.35 -1.33", "W -1.35 -3.37 -0.03", "W 3.22 -1.12 1.26", "W -2.28 1.10 -2.62", "W 1.39 -3.37 -0.03"]}}, "run_times": ["PBEsol relaxation of the host alone in the dipole's cell, with a search for lower electronic states, in our DFT code (609 atoms): 160 s on one H200.", "a search of a defect's sites and shapes, with the learned potential PET-MAD, 2 runs (216 to 609 atoms): 248 to 645 s each on 16 vCPUs (AMD EPYC).", "PBEsol relaxation of the defect in the dipole's cell, with a search for lower electronic states, in our DFT code, 4 runs (610 atoms): 132 to 165 s each on one H100.", "PBEsol single point of the host alone in the dipole's cell, on a finer mesh, in our DFT code (609 atoms): 91 s on one H200.", "PBEsol single point of the defect in the dipole's cell, on a finer mesh, in our DFT code, 2 runs (610 atoms): 90 to 92 s each on one H100.", "r²SCAN single point of the defect in the dipole's cell, with a search for lower electronic states, in our DFT code (610 atoms): 193 s on one H100.", "r²SCAN single point of the host alone in the dipole's cell, with a search for lower electronic states, in our DFT code (609 atoms): 192 s on one H200.", "RPBE single point of the defect in the dipole's cell, with a search for lower electronic states, in our DFT code (610 atoms): 107 s on one H100.", "RPBE single point of the host alone in the dipole's cell, with a search for lower electronic states, in our DFT code (609 atoms): 109 s on one H200.", "PBEsol relaxation of the host alone in the perfect supercell, with a search for lower electronic states, in our DFT code (216 atoms): 879 s on 8 vCPUs (AMD EPYC).", "PBEsol relaxation of the defect in the perfect supercell, with a search for lower electronic states, in our DFT code, 3 runs (217 atoms): 1,513 to 1,624 s each on 8 vCPUs (AMD EPYC).", "PBEsol single point of the host alone in the perfect supercell, on a finer mesh, in our DFT code (216 atoms): 26 s on one H200.", "PBEsol single point of the defect in the perfect supercell, on a finer mesh, in our DFT code (217 atoms): 27 s on one H200.", "r²SCAN single point of the defect in the perfect supercell, with a search for lower electronic states, in our DFT code (217 atoms): 2,397 s on 8 vCPUs (AMD EPYC).", "r²SCAN single point of the host alone in the perfect supercell, with a search for lower electronic states, in our DFT code (216 atoms): 1,447 s on 8 vCPUs (AMD EPYC).", "RPBE single point of the defect in the perfect supercell, with a search for lower electronic states, in our DFT code (217 atoms): 1,370 s on 8 vCPUs (AMD EPYC).", "RPBE single point of the host alone in the perfect supercell, with a search for lower electronic states, in our DFT code (216 atoms): 934 s on 8 vCPUs (AMD EPYC)."]}